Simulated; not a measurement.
{"formula": "Mn2RhS4", "space_group": "Imma", "property": "band gap", "method": {"name": "HSE06, without phonons or spin–orbit coupling", "program": "dft", "known_error": "In our tests on 44 magnetic insulators of 3d metals, HSE06 missed the measured gap, mostly an edge of absorption, by 0.7 eV on average, and was usually too wide."}, "notes": ["HSE06 can hold up moments and open a false gap in a compound that is really a metal, as many with one d electron or a mixed valence are.", "Coordinates of k are in the reciprocal axes of the conventional cell.", "The remaining notes are on the crystal's structure and ground state.", "Without a U, r²SCAN can turn an insulating sulfide or selenide with moments into a metal, as r²SCAN did GaV₄S₈ in our tests, though most such metals had no gap in HSE06 either.", "r²SCAN can give a metal moments that are too large, or that the real one lacks, and can choose the wrong order."], "values": {"band_gap_eV": 0.14, "gap_type": "indirect", "valence_top_at": "Γ", "conduction_bottom_at": "zone-boundary point k = (0.5, 0.5, 0.5)", "least_direct_gap_eV": 0.57, "least_direct_gap_at": "zone-boundary point k = (0.5, 0.5, 0.5)"}, "structure": {"cell": {"a": 6.963, "b": 7.163, "c": 10.284}, "sites": [["Mn", "4c", 0.25, 0.25, 0.25], ["Mn", "4e", 0, 0.25, 0.6347], ["Rh", "4a", 0, 0, 0], ["S", "8h", 0, 0.0198, 0.2306], ["S", "8i", 0.228, 0.25, 0.0042]], "relaxed_in": "r²SCAN", "starting_structure": "a guess, made by putting other elements into another crystal's structure, and relaxing or resizing it with learned potentials"}, "ground_state": {"method": "r²SCAN", "program": "dft", "energy_above_hull_meV_per_atom": 31, "band_gap_eV": 0.0, "magnetic_order": "antiferromagnetic"}, "run_times": {"this_property": ["HSE06 single point with band energies, 3 runs (14 atoms, 4×4×4 k-mesh, spin-polarised): from 67 s (bands at 1 k-point) to 2.5 min (bands at 2 k-points) on 16 vCPUs (AMD EPYC), summing to 5.1 min.", "PBEsol+U single point, 2 runs (14 atoms, 16 k-points, spin-polarised): 9 to 11 s each on 4 vCPUs (AMD EPYC).", "PBEsol+U search for the lowest filling of the orbitals (14 atoms, 16 k-points, spin-polarised, light settings): 12 s on 4 vCPUs (AMD EPYC).", "Together these used 84 vCPU-minutes."]}}